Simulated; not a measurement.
{"material": "Fm-3m ZrN(100) on P4₂/mnm FeF₂(001)", "family": "metals on semiconductors and insulators", "design": {"substrate": "FeF2", "film": "ZrN", "fit": 1}, "method": "One abrupt interface between two stoichiometric slabs in vacuum, at 0 K, with the film strained to the substrate. Indices are on the axes of each space group's standard setting. Each crystal was relaxed beforehand in r²SCAN+rVV10 in VASP. The learned potential PET-MAD ranked its faces and endings, and with D3 chose the arrangement, and but for magnetic metals and some other magnets set the film's thinning and inner displacements and each slab's far face, which DFT holds as they are. r²SCAN+rVV10 in our DFT code (PAW, 480 eV, dipole correction) relaxed up to 6 Å on each side of the interface, and the same atoms of each slab alone, for up to three pairs of endings. The values are those of the pair with the highest work of separation less the cost of its two cuts, which is the potential's less what the bare slabs gain in DFT. Band edges are those of the unstrained bulk crystals in HSE06, plus any spin–orbit shift from r²SCAN in VASP, lined up by the atoms' potentials in each slab's middle, and followed to the interface along any field there.", "check_against_measurements": {"summary": "The barriers were compared with published measurements on 249 pairs, whatever face was measured and with a pair's two barriers related by its measured gap, and were 0.45 eV off for electrons and 0.53 for holes (root mean square), with the largest misses on wide gaps. Their differences between two substrates under one metal beat predicting none, though for electrons only narrowly without the gaps of over 5 eV, but those between two metals on one substrate didn't: they were 0.44 eV off against 0.38, though 70% of those measured at 0.2 eV or more had the right sign. The works were compared with those of 62 pairs, mostly from liquid drops on ceramics or glass and then raised by 28% (the median by which the solid metals' calculated surface energies exceed their liquids' measured surface tensions), and were 0.76 J/m² too high on average, most of all on nitrides, SiC and diamond, and their differences were worse than predicting none (1.04 against 0.54 J/m²). The dipole is unchecked. Where two metals' barriers were calculated to differ by 0.65 eV or more, the measured difference was typically a third of that, so a ranking of metals is the calculation's, and may not hold in real contacts. The 25 electron barriers that were calculated at 0.6 eV or less, with 1.5 eV or more for holes, were 0.5 eV too low on average. About a fifth of the library was added after this comparison: most of its magnets, ordered alloys and semimetals, every crystal of over 24 atoms, and those with Pr, Nd or a noble gas. Eleven electron barriers with those metals, seven of them Cr's, were then 0.77 eV off, or 0.43 without Cr on BN, which was 2.2 eV too low. Three more were stopped unfinished.", "properties": {"electron barrier": {"bar": "missed, with an error in a change of substrate of 0.63 eV, against a bar of 0.40 and 1.31 for predicting no change", "least_change_taken_as_resolved": "0.65 eV"}, "hole barrier": {"bar": "missed, with an error in a change of substrate of 0.80 eV, against a bar of 0.40 and 1.71 for predicting no change", "least_change_taken_as_resolved": "0.8 eV"}}, "failed": {"a barrier's change between two metals on one substrate": "an error of 0.44 eV, against a bar of 0.40 and 0.38 for predicting no change", "work of separation": "an error in a change of 1.04 J/m², against a bar of 0.45 and 0.54 for predicting no change"}}, "known_limit": "Against measurements of liquid metals on crystals with a gap, this method's works of separation did worse than predicting no change. They are those of ideal, clean faces, and can be many times the measured ones, above all on diamond, SiC and nitrides.", "warnings": ["HSE06 can miss a magnet's gap by over 1 eV. It makes those of iron(III)'s and chromium(III)'s oxides too wide, and those of manganese(II)'s compounds too narrow.", "Nothing tests how far the two crystals would react in time, or whether this interface could be grown. Other faces, endings or oxygen contents can give very different values."], "caution": "Some of these results are doubtful; see the notes after them.", "substrate": {"formula": "FeF2", "space_group": "P4_2/mnm", "lattice_lengths_A": [4.618, 4.618, 3.331], "face": "(001)", "cells_in_the_ending": 1, "outer_planes_before_relaxing": "FeF₂, FeF₂ at 1.7 Å", "on_the_relaxed_bare_face": "each element's outermost atom lies at a depth of 0.0 Å for F and 0.2 Å for Fe", "space_group_note": "The group is that without the spins. The cell was relaxed in a magnetic order of lower symmetry.", "hse06_gap_eV": 3.71, "r2scan_rvv10_gap_without_spin_orbit_coupling_eV": 1.29, "spin_orbit_coupling_included": false, "bare_ionisation_energy_eV": 5.39, "bare_electron_affinity_eV": 1.68}, "film": {"formula": "ZrN", "space_group": "Fm-3m", "lattice_lengths_A": [4.58, 4.58, 4.58], "face": "(100)", "cells_in_the_ending": 1, "outer_planes_before_relaxing": "ZrN, ZrN at 2.3 Å", "on_the_relaxed_bare_face": "each element's outermost atom lies at a depth of 0.0 Å for N and 0.2 Å for Zr", "note": "The lattice lengths are the unstrained crystal's, and the bare levels the strained film's.", "bare_work_function_eV": 2.16}, "fit": "2 cells of ZrN(100) on 1 of FeF₂(001), with [010] along [100], in 21.3 Å² and 66 atoms; the film is strained by +0.8% and +0.8% in the plane and +0.0% along its normal", "values": {"electron_barrier_eV": 1.95, "hole_barrier_eV": 1.76, "work_of_separation_J_per_m2": 1.99, "shortest_distance_across_A": 2.03, "interface_dipole_eV": -1.46}, "standard_errors": {}, "definitions": {"electron_barrier_eV": "The substrate's conduction edge less the Fermi level.", "hole_barrier_eV": "The Fermi level less the substrate's valence edge.", "work_of_separation_J_per_m2": "The energy to part the interface into two relaxed slabs, with the film still strained.", "shortest_distance_across_A": "The shortest distance between an atom of the substrate and one of the film.", "interface_dipole_eV": "How far joining raises the film's levels against the substrate's, from where a common vacuum level puts them."}, "search": ["the learned potential PET-MAD, with D3's dispersion, relaxed 32 placings, and has a work of separation of 2.00 J/m² for this one", "FeF₂ ends, before relaxing and in one cell of its face, in FeF₂, FeF₂ at 1.7 Å", "ZrN ends, before relaxing and in one cell of its face, in ZrN, ZrN at 2.3 Å", "the potential has no spin, and was given Zn in place of Fe"], "other_endings": [], "bonding": "shortest distance across 2.03 Å (N–Fe, the film's atom first); contacts within 1.17 times their covalent radii and 0.7 Å of both atoms' shortest: N–Fe 4.7 per nm² at 2.03 Å, Zr–F 9.4 per nm² at 2.19 Å", "magnetism": ["bulk FeF₂ is antiferromagnetic, with 3.7 µB on Fe, which came lowest from 7 collinear starts in VASP's r²SCAN before it was relaxed; longer and non-collinear orders weren't tried, and the real crystal's may differ", "in our DFT code's spheres, which differ from VASP's, its magnetic atoms nearest the interface have 3.0 µB on Fe, against 3.2 µB on Fe at the bare face; inside the slab they have 3.4 µB on Fe", "FeF₂'s cells are counted as magnetic ones, and its slab's moments needn't cancel", "with spins started as in the bulk, the joined cell has −0.9 µB, and its parts 0.0"], "moments_of_the_structures_atoms_bohr_magnetons": [-3.17, -0.04, -0.04, 3.35, -0.03, -0.03, -3.39, 0.01, 0.01, 3.38, -0.01, -0.01, -3.38, 0.0, 0.0, 3.38, -0.0, -0.0, -3.38, 0.0, 0.0, 3.38, -0.0, -0.0, -3.38, 0.0, 0.0, 3.38, -0.0, -0.0, -3.38, 0.01, 0.0, 3.38, -0.01, -0.01, -3.34, -0.02, 0.01, 2.95, 0.02, 0.02, 0.0, 0.0, -0.0, -0.0, -0.0, -0.0, -0.0, -0.0, 0.0, -0.01, -0.05, 0.03, -0.01, 0.0, -0.0, -0.0, -0.0, -0.0, -0.0, 0.0, -0.0, -0.01, -0.05, -0.01], "structure": {"cell_A": [[4.618, 0.0, 0.0], [0.0, 4.618, 0.0], [0.0, 0.0, 48.0]], "symbols": "Fe F F Fe F F Fe F F Fe F F Fe F F Fe F F Fe F F Fe F F Fe F F Fe F F Fe F F Fe F F Fe F F Fe F F Zr N Zr N Zr N Zr N Zr N Zr N Zr N Zr N Zr N Zr N Zr N Zr N", "substrate_atoms": 42, "positions_from_the_learned_potential_A": [[2.31, 2.31, 6.8], [3.61, 1.0, 6.58], [1.01, 3.61, 6.58], [4.62, 0.0, 8.07], [3.25, 3.24, 8.27], [1.37, 1.37, 8.27], [2.31, 2.31, 9.84], [3.71, 0.91, 9.76], [0.91, 3.72, 9.76], [0.0, 0.0, 11.36], [3.23, 3.23, 11.36], [1.39, 1.39, 11.36], [2.31, 2.31, 13.02], [3.7, 0.92, 13.02], [0.92, 3.7, 13.02], [0.0, 0.0, 14.69], [3.23, 3.23, 14.69], [1.39, 1.39, 14.69], [2.31, 2.31, 16.35], [3.7, 0.92, 16.35], [0.92, 3.7, 16.35], [0.0, 0.0, 18.02], [3.23, 3.23, 18.02], [1.39, 1.39, 18.02], [2.31, 2.31, 19.68], [3.7, 0.92, 19.68], [0.92, 3.7, 19.68], [0.0, 0.0, 21.35], [3.23, 3.23, 21.35], [1.39, 1.39, 21.35], [2.31, 2.31, 23.02], [3.7, 0.92, 23.02], [0.92, 3.7, 23.02], [4.61, 0.01, 24.53], [3.26, 3.19, 24.64], [1.43, 1.36, 24.64], [2.38, 2.24, 26.18], [3.76, 0.86, 26.26], [0.98, 3.64, 26.09], [0.26, 4.36, 27.69], [3.06, 3.48, 27.79], [1.14, 1.56, 27.79], [0.76, 3.86, 41.23], [3.07, 3.86, 41.42], [0.76, 1.56, 39.05], [0.76, 3.86, 39.08], [0.76, 3.87, 36.78], [3.07, 3.87, 36.78], [0.76, 1.56, 34.49], [0.76, 3.87, 34.49], [0.75, 3.87, 32.2], [0.76, 1.56, 32.19], [0.79, 1.58, 29.98], [0.74, 3.88, 29.76], [3.07, 1.56, 41.23], [0.76, 1.56, 41.42], [3.07, 3.86, 39.05], [3.07, 1.55, 39.08], [3.07, 1.56, 36.78], [0.76, 1.56, 36.78], [3.07, 3.87, 34.49], [3.07, 1.56, 34.49], [3.07, 1.55, 32.21], [3.07, 3.86, 32.19], [3.04, 3.83, 29.98], [3.1, 1.53, 29.96]], "relaxed_positions_A": [[2.31, 2.31, 6.8], [3.61, 1.0, 6.58], [1.01, 3.61, 6.58], [4.62, 0.0, 8.07], [3.25, 3.24, 8.27], [1.37, 1.37, 8.27], [2.31, 2.31, 9.84], [3.71, 0.91, 9.76], [0.91, 3.72, 9.76], [0.0, 0.0, 11.36], [3.23, 3.23, 11.36], [1.39, 1.39, 11.36], [2.31, 2.31, 13.02], [3.7, 0.92, 13.02], [0.92, 3.7, 13.02], [0.0, 0.0, 14.69], [3.23, 3.23, 14.69], [1.39, 1.39, 14.69], [2.31, 2.31, 16.35], [3.7, 0.92, 16.35], [0.92, 3.7, 16.35], [0.0, 0.0, 18.02], [3.23, 3.23, 18.02], [1.39, 1.39, 18.02], [2.31, 2.31, 19.68], [3.7, 0.92, 19.68], [0.92, 3.7, 19.68], [0.0, 0.0, 21.35], [3.23, 3.23, 21.35], [1.39, 1.39, 21.35], [2.31, 2.31, 23.02], [3.7, 0.92, 23.02], [0.92, 3.7, 23.02], [4.61, 0.01, 24.66], [3.26, 3.2, 24.65], [1.42, 1.35, 24.65], [2.4, 2.22, 26.29], [3.76, 0.87, 26.36], [0.99, 3.63, 26.18], [0.38, 4.24, 28.01], [3.08, 3.47, 27.87], [1.15, 1.54, 27.87], [0.75, 3.88, 41.31], [3.06, 3.88, 41.5], [0.74, 1.57, 39.13], [0.75, 3.87, 39.16], [0.75, 3.88, 36.86], [3.05, 3.88, 36.86], [0.75, 1.57, 34.57], [0.75, 3.88, 34.57], [0.74, 3.88, 32.31], [0.74, 1.57, 32.22], [0.75, 1.56, 30.02], [0.76, 3.87, 29.97], [3.05, 1.57, 41.31], [0.75, 1.57, 41.5], [3.05, 3.88, 39.13], [3.05, 1.57, 39.16], [3.05, 1.57, 36.86], [0.75, 1.57, 36.86], [3.05, 3.88, 34.57], [3.05, 1.57, 34.57], [3.06, 1.57, 32.34], [3.05, 3.88, 32.22], [3.06, 3.87, 30.02], [3.05, 1.57, 30.12]], "largest_force_eV_per_A": 0.055}, "notes_on_the_results": {"warnings": ["The slab of FeF₂ carries a field, by which its levels are put 0.22 eV higher at the interface than in its middle. The values are less sure for that.", "FeF₂'s d shells can be filled in several ways of nearly equal energy, and no lower one was sought, in the bulk or in a slab. Its gap and the work are less sure for that."]}, "run_times": ["structure search with the learned potential PET-MAD and D3 (66 atoms): 147 s on 16 vCPUs (AMD EPYC).", "r²SCAN+rVV10 potentials and edges of a bulk crystal in our DFT code (6 atoms): 6 s on 16 vCPUs (AMD EPYC).", "HSE06 band edges of a bulk crystal in our DFT code (6 atoms): 11 s on 16 vCPUs (AMD EPYC).", "r²SCAN+rVV10 relaxation of a slab in our DFT code, 3 runs (24 to 66 atoms): 46 to 822 s each on 16 vCPUs (Intel Xeon).", "r²SCAN+rVV10 single point of a slab in our DFT code, 3 runs (24 to 66 atoms): 35 to 917 s each on 16 vCPUs (Intel Xeon)."]}